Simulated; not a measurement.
{"series": "Pairs of Pt on a site of Si with a defect between the sites in silicon, at the charge +1", "what_changes": "the partner", "about": "These values are gathered from the members' own records, and the series may have further members that aren't given here. A pair of members is compared in the methods that have both. The methods disagree on it if two put it in opposite orders, each by more than any stated margin, and it's otherwise too close to tell if one is within that margin. Signs are counted likewise. A percentage is null where the mean size is within the margin. Agreement between methods doesn't show that they're right.", "quantities": [{"quantity": "the relaxation volume with the Fermi level tied to the conduction band's edge, in Å³", "methods_and_checks": ["Plane-wave PAW DFT, from supercells' stresses, with each method on its own lattice. Against measurements, and as a share of their mean size, HSE06 missed the volumes of 12 dopants in Si, Ge, GaAs and diamond by 20% on average, the pressure shifts of 16 levels in Si, Ge, GaAs and InP by 19%, and the traceless dipoles of 6 defects in Si and diamond by 26%, with every clear sign right. Most of those levels' shifts are largely the band's own. No other host was checked, and so no oxide or nitride."], "members": [{"member": "an interstitial F", "HSE06": 4.3, "DD-r²SCAN": 4.3, "r²SCAN": 4.4}, {"member": "an interstitial H", "HSE06": -1.9, "DD-r²SCAN": -1.6, "r²SCAN": -1.5}, {"member": "an interstitial Li", "HSE06": 0.7, "DD-r²SCAN": 1.2, "r²SCAN": 1.4}, {"member": "an interstitial Na", "HSE06": 9.8, "DD-r²SCAN": 10.1, "r²SCAN": 10.4}, {"member": "an interstitial O", "HSE06": 8.0, "DD-r²SCAN": 8.0, "r²SCAN": 8.1}], "agreement": {"margin": 0.7, "all methods": {"on_each_member's_sign": {"agree": 4, "disagree": 0, "too_close_to_tell": 1}, "on_each_pair's_order": {"agree": 10, "disagree": 0}}, "DD-r²SCAN against HSE06": {"on_each_member's_sign": {"agree": 4, "disagree": 0, "too_close_to_tell": 1}, "on_each_pair's_order": {"agree": 10, "disagree": 0}, "mean_difference": 0.22, "mean_absolute_difference_as_percent_of_the_mean_size": 4.5, "mean_absolute_difference_in_changes_between_members_as_percent_of_their_mean_size": 4.2}, "r²SCAN against HSE06": {"on_each_member's_sign": {"agree": 4, "disagree": 0, "too_close_to_tell": 1}, "on_each_pair's_order": {"agree": 10, "disagree": 0}, "mean_difference": 0.38, "mean_absolute_difference_as_percent_of_the_mean_size": 7.7, "mean_absolute_difference_in_changes_between_members_as_percent_of_their_mean_size": 5.5}}}]}